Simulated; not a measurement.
{"formula": "YSiO", "space_group": "R-3m", "property": "band gap", "method": {"name": "HSE06, without phonons or spin–orbit coupling, but for the values that name the coupling", "program": "dft", "known_error": "In our tests on 150 semiconductors to which it gave 1 to 4 eV, HSE06 missed the measured gap by 0.3 eV on average, and was up to about 1 eV too narrow in ionic ones."}, "notes": ["Coordinates of k are in the reciprocal axes of the conventional cell."], "structure": {"cell": {"a": 3.783, "c": 25.007}, "sites": [["Y", "6c", 0, 0, 0.2239], ["Si", "6c", 0, 0, 0.3528], ["O", "6c", 0, 0, 0.1315]], "relaxed_in": "r²SCAN", "starting_structure": "a guess, made by putting other elements into another crystal's structure, and relaxing or resizing it with learned potentials"}, "values": {"band_gap_eV": 1.16, "gap_type": "indirect", "valence_top_at": "zone-boundary point k = (0, 0, 1.5)", "conduction_bottom_at": "zone-boundary point k = (0, 0.5, 1)", "least_direct_gap_eV": 1.55, "least_direct_gap_at": "zone-boundary point k = (0, 0, 1.5)", "band_gap_with_spin_orbit_eV": 1.16}, "ground_state": {"method": "r²SCAN", "program": "dft", "energy_above_hull_meV_per_atom": 0, "band_gap_eV": 0.79, "magnetic_order": "none"}, "notes_on_the_results": {"notes": ["Spin–orbit coupling doesn't change the gap in r²SCAN on this structure, and so is taken not to change HSE06's."]}, "run_times": {"this_property": ["HSE06 single point with band energies (6 atoms, 196 k-points, bands at 4 k-points): 15 s on 16 vCPUs (AMD EPYC).", "r²SCAN+SOC single point with band energies (6 atoms, 196 k-points, with a search for the band edges over many further k-points): 6 s on 16 vCPUs (AMD EPYC).", "Together these used 5.6 vCPU-minutes.", "Of these, the runs added for a study of the band edges with spin–orbit coupling (methods run: r²SCAN+SOC) used 96 vCPU-seconds.", "A calculation may also rest on runs that weren't added for it."]}}